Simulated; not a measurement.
{"formula": "La2GaSbO7", "space_group": "Imma", "property": "Bader charges", "method": {"name": "r²SCAN, with Bader's analysis of the density", "program": "our DFT code", "known_error": "In our tests on over 100 crystals, our DFT code's and VASP's mean charges of an element differed by 0.01 e in the median, and by about 0.3 e at most, in perchlorates, where our DFT code's match a calculation with all the electrons."}, "notes": ["A Bader charge is not an oxidation state: in a salt it's usually smaller, and in an alloy it also counts how the atoms share the space.", "Our own script averages the atoms' charges, and gives any maximum of the density on a bond between two like atoms of a non-metal or metalloid to those atoms.", "The values leave out spin–orbit coupling.", "The remaining notes are on the crystal's structure and ground state.", "The gap in r²SCAN is typically 20 to 30% too narrow, by our tests."], "values": {"mean_charges_e": {"La": 2.16, "Ga": 2.0, "Sb": 3.04, "O": -1.34}, "mean_basin_volumes_Å3": {"La": 17.7, "Ga": 7.7, "Sb": 9.2, "O": 13.4}}, "structure": {"cell": {"a": 7.402, "b": 7.509, "c": 10.539}, "sites": [["La", "4a", 0, 0, 0], ["La", "4c", 0.25, 0.25, 0.25], ["Ga", "4d", 0.25, 0.25, 0.75], ["Sb", "4b", 0, 0, 0.5], ["O", "4e", 0, 0.25, 0.1258], ["O", "4e", 0, 0.25, 0.4267], ["O", "4e", 0, 0.25, 0.8265], ["O", "16j", 0.1969, 0.045, 0.6244]], "relaxed_in": "r²SCAN", "starting_structure": "a guess, made by putting other elements into another crystal's structure, and relaxing or resizing it with learned potentials"}, "ground_state": {"method": "r²SCAN", "program": "our DFT code", "energy_above_hull_meV_per_atom": 22, "magnetic_order": "none"}, "run_times": {"this_property": ["Our DFT code, r²SCAN single point with Bader charges (22 atoms, 5×5×5 k-mesh): 33 s on 4 vCPUs (AMD EPYC)."]}}